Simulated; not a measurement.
{"formula": "Ca3Au9Ga2", "space_group": "Pnnm", "property": "orbital make-up of the electronic states", "method": {"name": "r²SCAN, with Löwdin's projections of the states", "program": "our DFT code", "known_error": "In our tests on 61 crystals, our DFT code and VASP agreed within 0.05 eV on a centre and 1 point on a share nine times in ten, but another choice of orbitals often changes a share by 10 to 60% of itself, and typically moves a centre by 0.1 eV, or by 0.3 for an early metal's d and 0.7 for a metal's p."}, "notes": ["Our DFT code projects the states on free atoms' orbitals, made orthogonal by Löwdin's method, and our own script averages over energy, so counts and shares are approximate.", "A shell's centre is the mean energy of the middle 80% of its filled states, over all its element's atoms, and its marks are the means around their 10% and 90% points. Its count includes its share of the bonds, so a formally empty shell has one too.", "Energies are from the Fermi level, and states are counted down to −12 eV, or −17 for Ga 4s and Ga 4p. A shell may have gaps between its marks, so its centre is a mean and needn't be a level. Weight in a distant band can pull a mark far out, and the centre too.", "Densities of states are of both spins, and are converged to about 5%, except beside narrow peaks and in dips. Those at the Fermi level are averaged over about 0.1 eV, so beside a steep edge they take in its tail.", "The empty d shell of Ca is projected on for the shares, and not for the counts.", "The d shell of Ca is wide enough to take in part of the neighbours' states, so its weight at the Fermi level can be too high.", "These states are calculated without spin–orbit coupling, which would split Au 5d."], "caution": "Some of these results are doubtful; see the notes after them.", "structure": {"cell": {"a": 9.463, "b": 13.539, "c": 4.468}, "sites": [["Ca", "2a", 0, 0, 0], ["Ca", "4g", 0.0064, 0.3182, 0], ["Au", "2d", 0, 0.5, 0.5], ["Au", "4g", 0.2278, 0.5025, 0], ["Au", "4g", 0.2681, 0.1325, 0], ["Au", "4g", 0.2777, 0.8674, 0], ["Au", "4g", 0.3958, 0.3294, 0], ["Ga", "4g", 0.3421, 0.6835, 0]], "relaxed_in": "r²SCAN", "starting_structure": "a guess, made by putting other elements into another crystal's structure, and relaxing or resizing it with learned potentials"}, "values": {"filled_shells": {"Au 5d": {"electrons_per_atom": 9.7, "centre_eV": -4.67, "lower_mark_eV": -6.1, "upper_mark_eV": -3.1}, "Ga 4s": {"electrons_per_atom": 1.4, "centre_eV": -6.85, "lower_mark_eV": -9.0, "upper_mark_eV": -1.7}, "Ga 4p": {"electrons_per_atom": 2.8, "centre_eV": -3.28, "lower_mark_eV": -6.4, "upper_mark_eV": -0.5}}, "states_at_the_fermi_level_per_eV_per_atom": 0.33, "mean_states_per_eV_per_atom_in_ranges_from_the_fermi_level": {"−1.5 to 0 eV": 0.3, "−0.3 to 0 eV": 0.31, "0 to 0.3 eV": 0.34, "0 to 1.5 eV": 0.37}, "shares_at_the_fermi_level_percent": {"Ga 4p": 24, "Ca 3d": 18, "Au 5d": 14, "Ga 4s": 3, "the rest": 41}, "states_at_the_fermi_level_per_eV_per_atom_of_its_element": {"Ca 3d": 0.28, "Au 5d": 0.071, "Ga 4s": 0.079, "Ga 4p": 0.55}}, "ground_state": {"method": "r²SCAN", "program": "our DFT code", "energy_above_hull_meV_per_atom": 5, "magnetic_order": "none"}, "notes_on_the_results": {"notes": ["Within 1.5 eV of the Fermi level the density of states, per eV and atom and averaged over about 0.1 eV, is highest (0.42) at the upper end of that range. Within 1.5 eV of the Fermi level it is lowest (0.28) at −0.80 eV.", "The rest of the states lies in shells that aren't named, such as most elements' outer s, or in no orbital, as between the atoms. At the Fermi level it is so large that the named shells are a poor description. Most metals' empty p shells aren't projected on, so their neighbours' counts and shares take in part of that weight."]}, "run_times": {"this_property": ["Our DFT code, r²SCAN single point with density of states, 2 runs (28 atoms, 96 k-points, 525-point k-mesh for the density of states): 3.6 to 4.8 min each on 16 vCPUs (Intel Xeon).", "Of these, the runs added for the analysis of the shells (methods run: r²SCAN) used 77 vCPU-minutes.", "Of these, the runs added for the analysis of the Fermi level (methods run: r²SCAN) used 58 vCPU-minutes.", "A calculation may also rest on runs that weren't added for it."]}}